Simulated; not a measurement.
{"formula": "TlAtO3", "space_group": "R3m", "property": "Bader charges", "method": {"name": "r²SCAN, with Bader's analysis of the density", "program": "our DFT code", "known_error": "In our tests on over 100 crystals, our DFT code's and VASP's mean charges of an element differed by 0.01 e in the median, and by about 0.3 e at most, in perchlorates, where our DFT code's match a calculation with all the electrons."}, "notes": ["A Bader charge is not an oxidation state: in a salt it's usually smaller, and in an alloy it also counts how the atoms share the space.", "Our own script averages the atoms' charges, and gives any maximum of the density on a bond between two like atoms of a non-metal or metalloid to those atoms.", "The values leave out spin–orbit coupling.", "The remaining notes are on the crystal's structure and ground state.", "Nearly all the compounds of At from which the hull is built are copies of like elements' compounds, so a missing competing phase is likelier than usual.", "Spin–orbit coupling, left out unless a result names it, is strong in At. In our r²SCAN tests it raised four astatides' formation energies by 0.2 eV per At atom, lowered KAtF₄'s by as much, and narrowed the astatides' gaps by up to 0.9 eV.", "The gap in r²SCAN is typically 20 to 30% too narrow, by our tests.", "With spin–orbit coupling a gap in r²SCAN is usually too narrow, so it needn't be nearer the real one than the gap without."], "values": {"mean_charges_e": {"Tl": 0.78, "At": 2.75, "O": -1.18}, "mean_basin_volumes_Å3": {"Tl": 27.0, "At": 15.4, "O": 15.0}}, "structure": {"cell": {"a": 6.25, "c": 7.759}, "sites": [["Tl", "3a", 0, 0, 0], ["At", "3a", 0, 0, 0.4988], ["O", "9b", 0.1777, 0.8223, 0.2949]], "relaxed_in": "r²SCAN", "starting_structure": "a guess, made by putting other elements into another crystal's structure, with its cell estimated from like compounds, by learned potentials and a fit to DFT's volumes"}, "ground_state": {"method": "r²SCAN", "program": "our DFT code", "energy_above_hull_meV_per_atom": 10, "magnetic_order": "none"}, "run_times": {"this_property": ["Our DFT code, r²SCAN single point with Bader charges (5 atoms, 500 k-points): 13 s on 4 vCPUs (Intel Xeon)."]}}